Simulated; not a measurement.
{"series": "Sb clusters on Co(0001)", "what_changes": "the number of atoms", "about": "These values are gathered from the members' own records, and the series may have further members that aren't given here. A pair of members is compared in the methods that have both. The methods disagree on it if two put it in opposite orders, each by more than any stated margin, and it's otherwise too close to tell if one is within that margin. Signs are counted likewise. A percentage is null where the mean size is within the margin. Agreement between methods doesn't show that they're right.", "quantities": [{"quantity": "binding of the last atom, against a lone adatom, in eV", "methods_and_checks": ["Slab DFT in our DFT code, on the lowest flat and heaped clusters that a search with learned potentials and DFT found. Each semilocal method relaxed those, and any hybrid's or VASP's values are single points. A positive binding is a gain. One that breaks or much stretches a bond of the slab counts as reacted, and is used only where no other was found, or where most clusters react. A cluster is heaped if an atom sits on top of others, or stands over 1.2 Å above one and clearly further from the slab, so an upright one counts. Any other is called flat, and can be tilted, puckered or even three-dimensional. Either may be a saddle. This method missed our own marks against measurements. In r²SCAN+rVV10, dimers' binding on metals had a median error of 47% (0.09 eV; always guessing the measured median gives 34%), too strong in 6 of 14, with the right sign in 10 of 11 changes over 0.1 eV. Lone atoms' binding, nearly all on metals, had a median error of 26% (0.53 eV; always guessing the measured median gives 15%), too strong in 21 of 26, with the right sign in 48 of 62 changes over 0.1 eV. Whether the flat cluster of six is the lower gave the observed wetting in 50 of 59 pairs, and wrongly said 'wets' in 9 and 'does not wet' in 0, while guessing that metals alone are wetted gets 50. No nitride, silica or passivated face was among these. The search can miss a form's lowest cluster, and the slab, its mesh or a sheet's cell can be too small. A search of twice the effort from another seed, on 25 random pairs whose surface mostly stays intact, ended over 0.1 eV lower for 8 of 129 structures and as much higher for 1 (by at most 1.2 eV, or 11% of that one's binding against free atoms). It found 6 forms that the first hadn't, and missed 3. With a denser mesh (and a metal one layer thicker) or a wider sheet, the binding per atom of 12 clusters of four against free atoms moved by at most 0.09 eV (2%). Heaped less flat moved by at most 0.11 eV (10% of its mean size), but for one case whose new search missed the lowest heap, by 2.0 eV."], "members": [{"member": "2 atoms", "note": "In r²SCAN+rVV10 its lone adatom is another, from a wider search.", "RPBE": 0.21, "r²SCAN+rVV10": 0.09}, {"member": "3 atoms", "note": "In r²SCAN+rVV10 its lone adatom is another, from a wider search. Its own record lists doubts.", "RPBE": 0.14, "r²SCAN+rVV10": 0.1}, {"member": "4 atoms", "note": "In r²SCAN+rVV10 its lone adatom is another, from a wider search. Its own record lists doubts.", "RPBE": 0.11, "r²SCAN+rVV10": 0.13}], "agreement": {"margin": 0.05, "r²SCAN+rVV10 against RPBE": {"on_each_member's_sign": {"agree": 3, "disagree": 0}, "on_each_pair's_order": {"agree": 0, "disagree": 0, "too_close_to_tell": 3}, "mean_difference": -0.0467, "mean_absolute_difference_as_percent_of_the_mean_size": 39.1, "mean_absolute_difference_in_changes_between_members_as_percent_of_their_mean_size": 140.0}}}]}